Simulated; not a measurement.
{"material": "P-3m1 Li₂CeN₂(0001) on F-43m BP(111)B", "family": "junctions of semiconductors and insulators", "design": {"substrate": "BP", "film": "Li2CeN2", "fit": 1}, "method": "One abrupt interface between two stoichiometric slabs in vacuum, at 0 K, with the film strained to the substrate. Indices are on the axes of each space group's standard setting. Each crystal was relaxed beforehand in r²SCAN+rVV10 in VASP. The learned potential PET-MAD ranked its faces and endings, and with D3 chose the arrangement, and but for magnetic metals and some other magnets set the film's thinning and inner displacements and each slab's far face, which DFT holds as they are. r²SCAN+rVV10 in our DFT code (PAW, 480 eV, dipole correction) relaxed up to 6 Å on each side of the interface, and the same atoms of each slab alone, for up to three pairs of endings. The values are those of the pair with the highest work of separation less the cost of its two cuts, which is the potential's less what the bare slabs gain in DFT. Band edges are those of the unstrained bulk crystals in HSE06, plus any spin–orbit shift from r²SCAN in VASP, lined up by the atoms' potentials in each slab's middle, and followed to the interface along any field there.", "check_against_measurements": {"summary": "The valence offsets were compared with published measurements on 103 pairs, whatever face was measured, and the conduction offsets on 40, many of them derived from measured gaps. They were 0.91 and 0.93 eV off (root mean square). Half of the valence offsets were within 0.38 eV, but 19 missed by over 1 eV, and the worst by 3.9 eV. Sorted afterwards, those with a face that is said to be made neutral by a partly filled plane, or with a warning of a field, did no better than predicting no change, and those with a gap of over 6 eV were about 1.2 eV off. The work and the dipole are unchecked. About a fifth of the library was added after this comparison: most of its magnets, ordered alloys and semimetals, every crystal of over 24 atoms, and those with Pr, Nd or a noble gas.", "properties": {"valence offset": {"bar": "missed, with a mean error in a change of 0.92 eV, against a bar of 0.35 and 1.76 for predicting no change", "least_change_taken_as_resolved": "0.95 eV"}, "conduction offset": {"bar": "missed, with a mean error in a change of 0.70 eV, against a bar of 0.35 and 1.42 for predicting no change", "least_change_taken_as_resolved": "0.95 eV"}}}, "known_limit": "Our DFT code often warns that a k-mesh, which is shifted off Γ, lacks the crystal's symmetry. For 107 bulk crystals with that warning, the HSE06 gaps were within 0.1 eV of VASP's. Its effect on the slabs is untested.", "warnings": ["Nothing tests how far the two crystals would react in time, or whether this interface could be grown. Other faces, endings or oxygen contents can give very different values."], "caution": "Some of these results are doubtful; see the notes after them.", "substrate": {"formula": "BP", "space_group": "F-43m", "lattice_lengths_A": [4.527, 4.527, 4.527], "face": "(111)B", "cells_in_the_ending": 4, "outer_planes_before_relaxing": "B, P₄ at 2.0 Å, B₄ at 2.6 Å", "on_the_relaxed_bare_face": "each element's outermost atom lies at a depth of 0.0 Å for B and 0.6 Å for P", "hse06_gap_eV": 1.95, "r2scan_rvv10_gap_without_spin_orbit_coupling_eV": 1.38, "spin_orbit_coupling_included": false, "bare_ionisation_energy_eV": 5.72, "bare_electron_affinity_eV": 3.77}, "film": {"formula": "Li2CeN2", "space_group": "P-3m1", "lattice_lengths_A": [3.569, 3.569, 5.428], "face": "(0001)", "cells_in_the_ending": 1, "outer_planes_before_relaxing": "Li, N at 0.9 Å, Ce at 2.1 Å", "on_the_relaxed_bare_face": "each element's outermost atom lies at a depth of 0.0 Å for Li, 0.9 Å for N and 2.1 Å for Ce", "note": "The lattice lengths are the unstrained crystal's, and the bare levels the strained film's.", "hse06_gap_eV": 2.68, "r2scan_rvv10_gap_without_spin_orbit_coupling_eV": 1.44, "spin_orbit_coupling_included": true, "bare_ionisation_energy_eV": 3.58, "bare_electron_affinity_eV": 0.9}, "fit": "3 cells of Li₂CeN₂(0001) on 4 of BP(111)B, with [01-10] along [10-1], in 35.5 Å² and 147 atoms; the film is strained by +3.6% and +3.6% in the plane and −1.9% along its normal", "values": {"valence_offset_eV": -1.57, "conduction_offset_eV": -0.84, "work_of_separation_J_per_m2": 2.64, "shortest_distance_across_A": 1.29, "interface_dipole_eV": -3.72, "alignment": "staggered (type II), with the lower conduction edge in Li₂CeN₂ and the higher valence edge in BP"}, "standard_errors": {"valence_offset_eV": 0.09, "conduction_offset_eV": 0.09, "interface_dipole_eV": 0.09}, "definitions": {"valence_offset_eV": "The film's valence edge less the substrate's.", "conduction_offset_eV": "The film's conduction edge less the substrate's.", "work_of_separation_J_per_m2": "The energy to part the interface into two relaxed slabs, with the film still strained.", "shortest_distance_across_A": "The shortest distance between an atom of the substrate and one of the film.", "interface_dipole_eV": "How far joining raises the film's levels against the substrate's, from where a common vacuum level puts them.", "standard_errors": "Rough allowances for tied endings, a field in a slab, charge in r²SCAN's bands or a semimetal's gap on the k-mesh. They aren't statistical, and leave out the method's own error."}, "search": ["the learned potential PET-MAD, with D3's dispersion, relaxed 32 placings of 2 pairs of endings, and has a work of separation of 2.73 J/m² for this one", "BP(111)B is made neutral by a partly filled outer plane, and ends, before relaxing and in 4 cells of its face, in B, P₄ at 2.0 Å, B₄ at 2.6 Å", "Li₂CeN₂ ends, before relaxing and in one cell of its face, in Li, N at 0.9 Å, Ce at 2.1 Å"], "other_endings": ["in the same DFT with BP ending in P₃, B₄ at 0.7 Å, P₄ at 2.6 Å, which ranks 1.83 J/m² behind: valence offset +0.12 eV, conduction offset +0.85 eV, dipole −2.75 eV and work of separation 0.79 J/m², with a bare ionisation energy of 6.45 eV for BP and Li–P nearest across (its joined cell's furthest atom, of Li, moved 0.54 Å; less sure, for a field in a slab, next to no gap in the joined cell, states deep in a bare slab's gap and an unsettled relaxation)"], "bonding": "shortest distance across 1.29 Å (N–B, the film's atom first); contacts within 1.17 times their covalent radii and 0.7 Å of both atoms' shortest: N–B 2.8 per nm² at 1.29 Å, Li–P 16.9 per nm² at 2.43–2.63 Å, Li–B 2.8 per nm² at 2.45 Å", "structure": {"cell_A": [[6.402, 0.0, 0.0], [-3.201, 5.544, 0.0], [0.0, 0.0, 64.0]], "symbols": "B B B P P P P B B B B P P P P B B B B P P P P B B B B P P P P B B B B P P P P B B B B P P P P B B B B P P P P B B B B P P P P B B B B P P P P B Li N Ce N Li Li N Ce N Li Li N Ce N Li Li N Ce N Li Li N Ce N Li Li N Ce N Li Li N Ce N Li Li N Ce N Li Li N Ce N Li Li N Ce N Li Li N Ce N Li Li N Ce N Li Li N Ce N Li Li N Ce N Li Li N Ce N Li", "substrate_atoms": 72, "positions_from_the_learned_potential_A": [[-1.55, 2.75, 7.48], [0.0, 0.06, 7.48], [1.55, 2.75, 7.48], [1.67, 0.9, 7.65], [-0.0, 3.78, 7.65], [4.74, 0.89, 7.66], [3.2, 3.7, 7.71], [0.0, 3.71, 9.69], [1.61, 0.92, 9.69], [3.2, 3.7, 9.75], [4.8, 0.92, 9.7], [3.2, 1.84, 10.36], [1.6, 4.63, 10.36], [0.0, 1.85, 10.34], [-1.59, 4.62, 10.35], [1.6, 4.62, 12.31], [3.2, 1.85, 12.31], [-1.6, 4.62, 12.31], [0.0, 1.85, 12.31], [-1.6, 2.77, 12.97], [-0.0, 0.0, 12.97], [1.6, 2.77, 12.97], [3.2, 0.0, 12.97], [0.0, 0.0, 14.93], [4.8, 2.77, 14.93], [3.2, 0.0, 14.93], [1.6, 2.77, 14.93], [0.0, 3.7, 15.58], [1.6, 0.92, 15.58], [3.2, 3.7, 15.58], [4.8, 0.92, 15.58], [1.6, 0.92, 17.54], [-0.0, 3.7, 17.54], [4.8, 0.92, 17.54], [3.2, 3.7, 17.54], [1.6, 4.62, 18.19], [3.2, 1.85, 18.19], [-1.6, 4.62, 18.19], [0.0, 1.85, 18.19], [3.2, 1.85, 20.15], [1.6, 4.62, 20.15], [-0.0, 1.85, 20.15], [-1.6, 4.62, 20.15], [0.0, 0.0, 20.81], [4.8, 2.77, 20.81], [3.2, 0.0, 20.81], [1.6, 2.77, 20.81], [-1.6, 2.77, 22.77], [-0.0, 0.0, 22.77], [1.6, 2.77, 22.77], [3.2, 0.0, 22.77], [1.6, 0.92, 23.42], [-0.0, 3.7, 23.42], [4.8, 0.92, 23.42], [3.2, 3.7, 23.42], [-0.0, 3.69, 25.38], [1.6, 0.92, 25.38], [3.2, 3.7, 25.37], [4.8, 0.92, 25.38], [3.19, 1.85, 26.03], [1.6, 4.62, 26.03], [-0.0, 1.84, 26.03], [-1.6, 4.62, 26.03], [1.6, 4.64, 27.98], [3.22, 1.84, 28.0], [-1.61, 4.63, 27.98], [-0.04, 1.82, 28.0], [-1.6, 2.79, 28.68], [3.19, 5.53, 28.71], [1.58, 2.76, 28.57], [0.01, 5.54, 28.67], [1.53, 2.9, 30.45], [-1.72, 4.88, 56.52], [-0.65, 3.03, 55.67], [0.42, 4.88, 54.47], [-1.72, 4.87, 53.3], [-0.66, 3.03, 52.37], [-1.72, 4.88, 51.31], [-0.65, 3.03, 50.39], [0.41, 4.88, 49.2], [-1.72, 4.88, 48.01], [-0.65, 3.03, 47.09], [-1.72, 4.88, 45.98], [-0.65, 3.03, 45.06], [0.41, 4.88, 43.88], [-1.72, 4.88, 42.69], [-0.65, 3.03, 41.77], [-1.72, 4.88, 40.66], [-0.65, 3.03, 39.74], [0.41, 4.88, 38.55], [-1.72, 4.88, 37.36], [-0.65, 3.03, 36.44], [-1.73, 4.88, 35.41], [-0.64, 3.03, 34.44], [0.36, 4.97, 33.27], [-1.85, 4.87, 32.28], [-1.38, 4.58, 30.42], [4.68, 1.18, 56.52], [2.55, 4.88, 55.67], [0.42, 1.19, 54.47], [4.69, 1.18, 53.3], [2.55, 4.88, 52.37], [4.68, 1.18, 51.31], [2.55, 4.88, 50.39], [0.41, 1.18, 49.2], [4.68, 1.18, 48.01], [2.55, 4.88, 47.09], [4.68, 1.18, 45.98], [2.55, 4.88, 45.06], [0.41, 1.18, 43.88], [4.68, 1.18, 42.69], [2.55, 4.88, 41.77], [4.68, 1.18, 40.66], [2.55, 4.88, 39.74], [0.41, 1.18, 38.55], [4.68, 1.18, 37.36], [2.55, 4.88, 36.44], [4.68, 1.16, 35.41], [2.53, 4.85, 34.45], [0.38, 1.12, 33.29], [4.73, 1.07, 32.28], [2.62, 5.08, 31.11], [1.48, 3.03, 56.52], [2.55, 1.18, 55.67], [3.62, 3.03, 54.47], [1.48, 3.03, 53.3], [2.55, 1.18, 52.37], [1.48, 3.03, 51.31], [2.55, 1.18, 50.39], [3.61, 3.03, 49.2], [1.48, 3.03, 48.01], [2.55, 1.18, 47.09], [1.48, 3.03, 45.98], [2.55, 1.18, 45.06], [3.61, 3.03, 43.88], [1.48, 3.03, 42.69], [2.55, 1.18, 41.77], [1.48, 3.03, 40.66], [2.55, 1.18, 39.74], [3.61, 3.03, 38.55], [1.48, 3.03, 37.36], [2.55, 1.18, 36.44], [1.49, 3.05, 35.37], [2.55, 1.18, 34.44], [3.73, 3.04, 33.29], [1.62, 3.16, 31.7], [4.06, 1.42, 30.53]], "relaxed_positions_A": [[-1.55, 2.75, 7.48], [0.0, 0.06, 7.48], [1.55, 2.75, 7.48], [1.67, 0.9, 7.65], [-0.0, 3.78, 7.65], [4.74, 0.89, 7.66], [3.2, 3.7, 7.71], [0.0, 3.71, 9.69], [1.61, 0.92, 9.69], [3.2, 3.7, 9.75], [4.8, 0.92, 9.7], [3.2, 1.84, 10.36], [1.6, 4.63, 10.36], [0.0, 1.85, 10.34], [-1.59, 4.62, 10.35], [1.6, 4.62, 12.31], [3.2, 1.85, 12.31], [-1.6, 4.62, 12.31], [0.0, 1.85, 12.31], [-1.6, 2.77, 12.97], [0.0, 0.0, 12.97], [1.6, 2.77, 12.97], [3.2, 0.0, 12.97], [0.0, 0.0, 14.93], [4.8, 2.77, 14.93], [3.2, 0.0, 14.93], [1.6, 2.77, 14.93], [0.0, 3.7, 15.58], [1.6, 0.92, 15.58], [3.2, 3.7, 15.58], [4.8, 0.92, 15.58], [1.6, 0.92, 17.54], [0.0, 3.7, 17.54], [4.8, 0.92, 17.54], [3.2, 3.7, 17.54], [1.6, 4.62, 18.19], [3.2, 1.85, 18.19], [-1.6, 4.62, 18.19], [0.0, 1.85, 18.19], [3.2, 1.85, 20.15], [1.6, 4.62, 20.15], [0.0, 1.85, 20.15], [-1.6, 4.62, 20.15], [0.0, 0.0, 20.81], [4.8, 2.77, 20.81], [3.2, 0.0, 20.81], [1.6, 2.77, 20.81], [-1.6, 2.77, 22.77], [0.0, 0.0, 22.77], [1.6, 2.77, 22.77], [3.2, 0.0, 22.77], [1.6, 0.92, 23.42], [0.0, 3.7, 23.42], [4.8, 0.92, 23.42], [3.2, 3.7, 23.42], [-0.0, 3.7, 25.38], [1.6, 0.93, 25.38], [3.2, 3.7, 25.38], [4.8, 0.92, 25.39], [3.2, 1.85, 26.03], [1.6, 4.62, 26.03], [0.0, 1.85, 26.04], [-1.6, 4.63, 26.03], [1.61, 4.64, 27.99], [3.23, 1.85, 28.0], [-1.6, 4.64, 27.98], [-0.03, 1.83, 28.01], [-1.59, 2.8, 28.69], [3.2, 5.54, 28.72], [1.59, 2.77, 28.59], [0.02, 5.54, 28.68], [1.55, 2.89, 30.49], [-1.72, 4.87, 56.57], [-0.65, 3.01, 55.72], [0.42, 4.87, 54.51], [-1.72, 4.86, 53.35], [-0.66, 3.01, 52.41], [-1.72, 4.86, 51.35], [-0.66, 3.01, 50.43], [0.41, 4.86, 49.25], [-1.72, 4.86, 48.06], [-0.66, 3.01, 47.14], [-1.72, 4.86, 46.03], [-0.66, 3.01, 45.11], [0.41, 4.86, 43.92], [-1.72, 4.86, 42.74], [-0.66, 3.01, 41.82], [-1.72, 4.86, 40.7], [-0.66, 3.01, 39.78], [0.41, 4.86, 38.6], [-1.72, 4.86, 37.41], [-0.66, 3.01, 36.49], [-1.73, 4.87, 35.41], [-0.63, 3.03, 34.46], [0.35, 4.94, 33.27], [-1.85, 4.85, 32.33], [-1.42, 4.61, 30.43], [4.68, 1.17, 56.57], [2.55, 4.86, 55.72], [0.42, 1.17, 54.51], [4.68, 1.16, 53.35], [2.54, 4.86, 52.41], [4.68, 1.16, 51.35], [2.55, 4.86, 50.43], [0.41, 1.17, 49.25], [4.68, 1.17, 48.06], [2.55, 4.86, 47.14], [4.68, 1.16, 46.03], [2.55, 4.86, 45.11], [0.41, 1.17, 43.92], [4.68, 1.17, 42.74], [2.55, 4.86, 41.82], [4.68, 1.16, 40.7], [2.55, 4.86, 39.78], [0.41, 1.17, 38.6], [4.68, 1.17, 37.41], [2.55, 4.86, 36.49], [4.68, 1.13, 35.41], [2.53, 4.84, 34.49], [0.38, 1.1, 33.3], [4.72, 1.05, 32.33], [2.58, 5.04, 31.13], [1.48, 3.02, 56.57], [2.55, 1.16, 55.72], [3.62, 3.02, 54.51], [1.48, 3.01, 53.35], [2.54, 1.17, 52.41], [1.48, 3.01, 51.35], [2.55, 1.17, 50.43], [3.61, 3.01, 49.25], [1.48, 3.01, 48.06], [2.55, 1.17, 47.14], [1.48, 3.01, 46.03], [2.55, 1.17, 45.11], [3.61, 3.01, 43.92], [1.48, 3.01, 42.74], [2.55, 1.17, 41.82], [1.48, 3.01, 40.7], [2.55, 1.17, 39.78], [3.61, 3.01, 38.6], [1.48, 3.01, 37.41], [2.55, 1.17, 36.49], [1.48, 3.04, 35.38], [2.54, 1.18, 34.46], [3.71, 3.01, 33.31], [1.62, 3.14, 31.75], [4.08, 1.43, 30.55]], "largest_force_eV_per_A": 0.043}, "notes_on_the_results": {"warnings": ["The slab of BP carries a field, by which its levels are put 0.60 eV higher at the interface than in its middle. The values are less sure for that.", "Alone, the slab of BP has states deep in its gap, as a face that isn't fully reconstructed does. Its bare levels, the dipole and the work may therefore be far from a real surface's, and so may the line-up where the crystals hardly bond.", "The joined cell has rearranged, moving an atom of Li in Li₂CeN₂ by 1.9 Å, and another search could end elsewhere.", "The crystals have begun to react or mix, and the values include that. These atoms have lost at least half of their shortest bonds to their own crystal, and are bonded to the other: 2 Li of Li₂CeN₂ (from N to P).", "Alone, the slab of BP has rearranged, moving an atom of B by 2.2 Å. Its bare levels are that slab's, and the work is measured against it."]}, "run_times": ["structure search with the learned potential PET-MAD and D3 (147 atoms): 427 s on 16 vCPUs (AMD EPYC).", "r²SCAN+rVV10 potentials and edges of a bulk crystal in our DFT code (2 atoms): 6 s on 16 vCPUs (Intel Xeon).", "HSE06 band edges of a bulk crystal in our DFT code (2 atoms): 7 s on 16 vCPUs (Intel Xeon).", "r²SCAN+rVV10 potentials and edges of a bulk crystal in our DFT code (5 atoms): 5 s on 16 vCPUs (Intel Xeon).", "HSE06 band edges of a bulk crystal in our DFT code (5 atoms): 19 s on 16 vCPUs (AMD EPYC).", "r²SCAN+rVV10 relaxation of a slab in our DFT code, 5 runs (75 to 147 atoms): 613 to 4,651 s each on 16 vCPUs (AMD EPYC, Intel Xeon).", "r²SCAN+rVV10 single point of a slab in our DFT code, 3 runs (75 to 147 atoms): 327 to 1,901 s each on 16 vCPUs (AMD EPYC, Intel Xeon).", "r²SCAN+rVV10 relaxation of a slab in our DFT code, 2 runs (72 atoms): 79 to 124 s each on 16 vCPUs (AMD EPYC).", "r²SCAN+rVV10 single point of a slab in our DFT code, 2 runs (72 atoms): 23 to 26 s each on 16 vCPUs (AMD EPYC)."]}